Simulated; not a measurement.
{"material": "Fd-3m LaMg₂(100) on P4mm BaTiO₃(100)", "family": "metals on semiconductors and insulators", "design": {"substrate": "BaTiO3", "film": "LaMg2", "fit": 1}, "method": "One abrupt interface between two stoichiometric slabs in vacuum, at 0 K, with the film strained to the substrate. Indices are on the axes of each space group's standard setting. Each crystal was relaxed beforehand in r²SCAN+rVV10 in VASP. The learned potential PET-MAD ranked its faces and endings, and with D3 chose the arrangement, and but for magnetic metals and some other magnets set the film's thinning and inner displacements and each slab's far face, which DFT holds as they are. r²SCAN+rVV10 in our DFT code (PAW, 480 eV, dipole correction) relaxed up to 6 Å on each side of the interface, and the same atoms of each slab alone, for up to three pairs of endings. The values are those of the pair with the highest work of separation less the cost of its two cuts, which is the potential's less what the bare slabs gain in DFT. Band edges are those of the unstrained bulk crystals in HSE06, plus any spin–orbit shift from r²SCAN in VASP, lined up by the atoms' potentials in each slab's middle, and followed to the interface along any field there.", "check_against_measurements": {"summary": "The barriers were compared with published measurements on 249 pairs, whatever face was measured and with a pair's two barriers related by its measured gap, and were 0.45 eV off for electrons and 0.53 for holes (root mean square), with the largest misses on wide gaps. Their differences between two substrates under one metal beat predicting none, though for electrons only narrowly without the gaps of over 5 eV, but those between two metals on one substrate didn't: they were 0.44 eV off against 0.38, though 70% of those measured at 0.2 eV or more had the right sign. The works were compared with those of 62 pairs, mostly from liquid drops on ceramics or glass and then raised by 28% (the median by which the solid metals' calculated surface energies exceed their liquids' measured surface tensions), and were 0.76 J/m² too high on average, most of all on nitrides, SiC and diamond, and their differences were worse than predicting none (1.04 against 0.54 J/m²). The dipole is unchecked. Where two metals' barriers were calculated to differ by 0.65 eV or more, the measured difference was typically a third of that, so a ranking of metals is the calculation's, and may not hold in real contacts. The 25 electron barriers that were calculated at 0.6 eV or less, with 1.5 eV or more for holes, were 0.5 eV too low on average. About a fifth of the library was added after this comparison: most of its magnets, ordered alloys and semimetals, every crystal of over 24 atoms, and those with Pr, Nd or a noble gas. Eleven electron barriers with those metals, seven of them Cr's, were then 0.77 eV off, or 0.43 without Cr on BN, which was 2.2 eV too low. Three more were stopped unfinished.", "properties": {"electron barrier": {"bar": "missed, with an error in a change of substrate of 0.63 eV, against a bar of 0.40 and 1.31 for predicting no change", "least_change_taken_as_resolved": "0.65 eV"}, "hole barrier": {"bar": "missed, with an error in a change of substrate of 0.80 eV, against a bar of 0.40 and 1.71 for predicting no change", "least_change_taken_as_resolved": "0.8 eV"}}, "failed": {"a barrier's change between two metals on one substrate": "an error of 0.44 eV, against a bar of 0.40 and 0.38 for predicting no change", "work of separation": "an error in a change of 1.04 J/m², against a bar of 0.45 and 0.54 for predicting no change"}}, "known_limit": "Against measurements of liquid metals on crystals with a gap, this method's works of separation did worse than predicting no change. They are those of ideal, clean faces, and can be many times the measured ones, above all on diamond, SiC and nitrides.", "warnings": ["Nothing tests how far the two crystals would react in time, or whether this interface could be grown. Other faces, endings or oxygen contents can give very different values."], "caution": "Some of these results are doubtful; see the notes after them.", "substrate": {"formula": "BaTiO3", "space_group": "P4mm", "lattice_lengths_A": [3.976, 3.976, 4.038], "face": "(100)", "cells_in_the_ending": 1, "outer_planes_before_relaxing": "TiO₂, BaO at 2.0 Å", "on_the_relaxed_bare_face": "each element's outermost atom lies at a depth of 0.0 Å for O, 0.1 Å for Ti and 1.9 Å for Ba", "hse06_gap_eV": 3.28, "r2scan_rvv10_gap_without_spin_orbit_coupling_eV": 2.21, "spin_orbit_coupling_included": true, "bare_ionisation_energy_eV": 7.46, "bare_electron_affinity_eV": 4.17}, "film": {"formula": "LaMg2", "space_group": "Fd-3m", "lattice_lengths_A": [8.759, 8.759, 8.759], "face": "(100)", "cells_in_the_ending": 1, "outer_planes_before_relaxing": "Mg₂, La at 1.1 Å, Mg₂ at 2.2 Å", "on_the_relaxed_bare_face": "each element's outermost atom lies at a depth of 0.0 Å for Mg and 1.0 Å for La", "note": "The lattice lengths are the unstrained crystal's, and the bare levels the strained film's.", "bare_work_function_eV": 3.49}, "fit": "2 cells of LaMg₂(100) on 5 of BaTiO₃(100), with [010] along [02-1], in 80.3 Å² and 161 atoms; the film is strained by +3.1% and +1.5% in the plane and −1.1% along its normal", "values": {"electron_barrier_eV": 0.0, "hole_barrier_eV": 3.28, "work_of_separation_J_per_m2": 2.38, "shortest_distance_across_A": 2.15, "interface_dipole_eV": -0.69}, "standard_errors": {"electron_barrier_eV": 0.2, "hole_barrier_eV": 0.2, "interface_dipole_eV": 0.2}, "definitions": {"electron_barrier_eV": "The substrate's conduction edge less the Fermi level.", "hole_barrier_eV": "The Fermi level less the substrate's valence edge.", "work_of_separation_J_per_m2": "The energy to part the interface into two relaxed slabs, with the film still strained.", "shortest_distance_across_A": "The shortest distance between an atom of the substrate and one of the film.", "interface_dipole_eV": "How far joining raises the film's levels against the substrate's, from where a common vacuum level puts them.", "standard_errors": "Rough allowances for tied endings, a field in a slab, charge in r²SCAN's bands or a semimetal's gap on the k-mesh. They aren't statistical, and leave out the method's own error."}, "search": ["the learned potential PET-MAD, with D3's dispersion, relaxed 64 placings of 6 pairs of endings, and has a work of separation of 2.50 J/m² for this one", "BaTiO₃ ends, before relaxing and in one cell of its face, in TiO₂, BaO at 2.0 Å", "LaMg₂ ends, before relaxing and in one cell of its face, in Mg₂, La at 1.1 Å, Mg₂ at 2.2 Å"], "other_endings": ["in the same DFT with LaMg₂ ending in La, Mg₂ at 1.1 Å, La at 2.2 Å, which ranks 0.13 J/m² behind: electron barrier −0.02 eV, hole barrier 3.30 eV, dipole −1.17 eV and work of separation 2.25 J/m², with a bare work function of 2.99 eV for LaMg₂ and Mg–O nearest across (its joined cell's furthest atom, of Mg, moved 1.91 Å; less sure, for charge in r²SCAN's own bands, a negative barrier, a rearranged joined cell and the start of a reaction or of mixing)", "in the same DFT with LaMg₂ ending in Mg, La at 1.1 Å, Mg₂ at 2.2 Å (the cut goes through a plane of Mg₂, and leaves it partly filled, with Mg), which ranks 0.20 J/m² behind: electron barrier 0.03 eV, hole barrier 3.25 eV, dipole −0.93 eV and work of separation 2.24 J/m², with a bare work function of 3.27 eV for LaMg₂ and Mg–O nearest across (its joined cell's furthest atom, of Mg, moved 2.61 Å; less sure, for charge in r²SCAN's own bands, a rearranged joined cell and a rearranged bare slab)"], "bonding": "shortest distance across 2.15 Å (Mg–O, the film's atom first); contacts within 1.17 times their covalent radii and 0.7 Å of both atoms' shortest: Mg–O 14.9 per nm² at 2.15–2.39 Å, La–O 10.0 per nm² at 2.47–2.61 Å, Mg–Ti 1.2 per nm² at 3.35 Å", "structure": {"cell_A": [[-7.952, 4.038, 0.0], [-3.976, -8.076, 0.0], [0.0, 0.0, 44.8]], "symbols": "Ba O Ti O O Ba O Ti O O Ba O Ti O O Ba O Ti O O Ba O Ti O O Ba O Ti O O Ba O Ti O O Ba O Ti O O Ba O Ti O O Ba O Ti O O Ba O Ti O O Ba O Ti O O Ba O Ti O O Ba O Ti O O Ba O Ti O O Ba O Ti O O Ba O Ti O O Ba O Ti O O Ba O Ti O O Ba O Ti O O Ba O Ti O O Ba O Ti O O Ba O Ti O O Ba O Ti O O Ba O Ti O O La Mg Mg La Mg Mg La Mg Mg La Mg Mg La Mg Mg La Mg Mg La Mg Mg La Mg Mg La Mg Mg La Mg Mg La Mg Mg La Mg Mg", "substrate_atoms": 125, "positions_from_the_learned_potential_A": [[-7.94, -4.02, 7.07], [-5.97, -2.07, 7.03], [-5.95, -1.96, 8.92], [-5.97, -0.07, 8.93], [-7.96, -2.06, 8.94], [-7.95, -4.02, 10.98], [-5.97, -2.07, 10.97], [-5.96, -1.95, 12.94], [-5.96, -0.08, 12.94], [-7.95, -2.06, 12.94], [-7.95, -4.03, 14.93], [-5.96, -2.06, 14.93], [-5.96, -1.95, 16.91], [-5.96, -0.08, 16.91], [-7.95, -2.06, 16.91], [-7.95, -4.03, 18.9], [-5.96, -2.06, 18.9], [-5.97, -2.03, 20.83], [-5.96, -0.02, 20.92], [-7.94, -2.04, 20.93], [-7.95, -4.04, 22.83], [-5.97, -2.03, 22.99], [-5.94, -2.04, 24.9], [-5.95, 0.02, 25.08], [-7.93, -2.04, 25.09], [-7.94, 0.02, 7.07], [-5.97, 1.97, 7.03], [-5.95, 2.07, 8.92], [-9.94, -4.11, 8.93], [-7.96, 1.98, 8.94], [-7.95, 0.01, 10.98], [-5.97, 1.97, 10.97], [-5.96, 2.09, 12.94], [-9.94, -4.12, 12.94], [-7.95, 1.97, 12.94], [-7.95, 0.01, 14.93], [-5.96, 1.97, 14.93], [-5.96, 2.09, 16.91], [-9.94, -4.12, 16.91], [-7.95, 1.97, 16.91], [-7.95, 0.01, 18.9], [-5.96, 1.97, 18.9], [-5.96, 2.0, 20.8], [-9.93, -4.07, 20.92], [-7.95, 1.99, 20.93], [-7.95, -0.03, 22.84], [-5.97, 1.99, 22.96], [-5.98, 2.0, 24.79], [-9.97, -4.09, 25.04], [-7.96, 2.03, 25.08], [-3.97, -4.02, 7.07], [-2.0, -2.07, 7.03], [-1.97, -1.96, 8.92], [-1.99, -0.07, 8.93], [-3.98, -2.06, 8.94], [-3.97, -4.02, 10.98], [-1.99, -2.07, 10.97], [-1.99, -1.95, 12.94], [-1.99, -0.08, 12.94], [-3.98, -2.06, 12.94], [-3.98, -4.03, 14.93], [-1.99, -2.06, 14.93], [-1.99, -1.95, 16.91], [-1.99, -0.08, 16.91], [-3.98, -2.06, 16.91], [-3.98, -4.03, 18.9], [-1.99, -2.06, 18.9], [-1.99, -2.04, 20.8], [-1.99, -0.03, 20.92], [-3.96, -2.05, 20.93], [-3.98, -4.06, 22.82], [-1.99, -2.05, 23.0], [-2.04, -2.02, 24.83], [-1.96, -0.02, 25.04], [-3.96, -1.94, 25.11], [-3.97, 0.02, 7.07], [-5.97, -6.11, 7.03], [-5.95, -6.0, 8.92], [-5.97, -4.11, 8.93], [-3.98, 1.98, 8.94], [-3.97, 0.01, 10.98], [-5.97, -6.1, 10.97], [-5.96, -5.99, 12.94], [-5.96, -4.12, 12.94], [-3.98, 1.97, 12.94], [-3.98, 0.01, 14.93], [-5.96, -6.1, 14.93], [-5.96, -5.99, 16.91], [-5.96, -4.12, 16.91], [-3.98, 1.97, 16.91], [-3.98, 0.01, 18.9], [-5.96, -6.1, 18.9], [-5.97, -6.06, 20.82], [-5.96, -4.07, 20.92], [-3.98, 2.0, 20.93], [-3.98, -0.02, 22.79], [-5.97, -6.07, 22.95], [-5.93, -6.1, 24.82], [-5.85, -4.07, 25.03], [-3.98, 1.95, 25.02], [-3.97, -8.06, 7.07], [-9.95, -2.07, 7.03], [-9.92, -1.96, 8.92], [-9.94, -0.07, 8.93], [-3.98, -6.1, 8.94], [-3.97, -8.06, 10.98], [-9.94, -2.07, 10.97], [-9.94, -1.95, 12.94], [-9.94, -0.08, 12.94], [-3.98, -6.1, 12.94], [-3.98, -8.06, 14.93], [-9.94, -2.06, 14.93], [-9.94, -1.95, 16.91], [-9.94, -0.08, 16.91], [-3.98, -6.1, 16.91], [-3.98, -8.06, 18.9], [-9.94, -2.06, 18.9], [-9.94, -2.02, 20.83], [-9.93, -0.03, 20.92], [-3.97, -6.07, 20.93], [-7.95, 4.03, 22.76], [-9.91, -2.03, 23.0], [-9.93, -2.06, 24.9], [-2.08, -4.03, 25.11], [-3.97, -6.15, 25.07], [-3.16, -4.89, 37.77], [-8.61, -3.38, 37.03], [-7.65, 3.69, 37.03], [-6.14, -5.91, 36.02], [-10.61, -2.37, 34.86], [-3.65, -3.37, 34.86], [-1.17, -0.85, 33.81], [-4.65, -5.4, 32.76], [-9.62, -0.35, 32.75], [-10.12, -3.88, 31.67], [-6.8, -4.31, 30.47], [-1.54, 0.57, 30.78], [-3.45, -4.29, 29.89], [-10.01, -2.42, 28.26], [-7.39, 3.18, 28.71], [-7.85, -4.16, 26.61], [-5.58, -6.32, 28.16], [-3.96, -4.14, 26.29], [-5.15, 1.16, 37.77], [-2.65, -1.36, 37.03], [-5.66, -2.36, 37.03], [-8.13, 0.15, 36.02], [-4.64, -0.35, 34.86], [-5.64, 2.69, 34.86], [-7.13, -2.87, 33.81], [-6.64, 0.66, 32.76], [-3.65, 1.67, 32.75], [-4.15, -1.86, 31.67], [-8.62, 1.63, 30.73], [-7.78, -1.35, 30.32], [-4.95, 1.02, 29.64], [-2.48, -1.37, 28.48], [-5.52, -2.12, 28.33], [-7.99, 0.03, 26.7], [-4.0, 0.06, 26.17], [-0.02, -0.03, 26.01]], "relaxed_positions_A": [[-7.94, -4.02, 7.07], [-5.97, -2.07, 7.03], [-5.95, -1.96, 8.92], [-5.97, -0.07, 8.93], [-7.96, -2.06, 8.94], [-7.95, -4.02, 10.98], [-5.97, -2.07, 10.97], [-5.96, -1.95, 12.94], [-5.96, -0.08, 12.94], [-7.95, -2.06, 12.94], [-7.95, -4.03, 14.93], [-5.96, -2.06, 14.93], [-5.96, -1.95, 16.91], [-5.96, -0.08, 16.91], [-7.95, -2.06, 16.91], [-7.95, -4.03, 18.9], [-5.96, -2.06, 18.9], [-5.97, -2.03, 20.83], [-5.97, -0.02, 20.93], [-7.95, -2.04, 20.94], [-7.95, -4.06, 22.79], [-5.98, -2.02, 23.03], [-5.95, -2.03, 24.89], [-5.96, 0.01, 25.13], [-7.95, -2.03, 25.18], [-7.94, 0.02, 7.07], [-5.97, 1.97, 7.03], [-5.95, 2.07, 8.92], [-9.94, -4.11, 8.93], [-7.96, 1.98, 8.94], [-7.95, 0.01, 10.98], [-5.97, 1.97, 10.97], [-5.96, 2.09, 12.94], [-9.94, -4.12, 12.94], [-7.95, 1.97, 12.94], [-7.95, 0.01, 14.93], [-5.96, 1.97, 14.93], [-5.96, 2.09, 16.91], [-9.94, -4.12, 16.91], [-7.95, 1.97, 16.91], [-7.95, 0.01, 18.9], [-5.96, 1.97, 18.9], [-5.97, 2.0, 20.83], [-9.94, -4.06, 20.93], [-7.97, 1.99, 20.94], [-7.96, -0.02, 22.81], [-5.99, 1.99, 22.98], [-5.98, 1.99, 24.83], [-9.99, -4.07, 25.11], [-7.98, 2.03, 25.11], [-3.97, -4.02, 7.07], [-2.0, -2.07, 7.03], [-1.97, -1.96, 8.92], [-1.99, -0.07, 8.93], [-3.98, -2.06, 8.94], [-3.97, -4.02, 10.98], [-1.99, -2.07, 10.97], [-1.99, -1.95, 12.94], [-1.99, -0.08, 12.94], [-3.98, -2.06, 12.94], [-3.98, -4.03, 14.93], [-1.99, -2.06, 14.93], [-1.99, -1.95, 16.91], [-1.99, -0.08, 16.91], [-3.98, -2.06, 16.91], [-3.98, -4.03, 18.9], [-1.99, -2.06, 18.9], [-1.99, -2.04, 20.82], [-1.99, -0.04, 20.93], [-3.98, -2.05, 20.95], [-3.99, -4.06, 22.8], [-2.01, -2.07, 23.03], [-2.04, -2.02, 24.87], [-1.97, -0.03, 25.08], [-3.99, -1.94, 25.22], [-3.97, 0.02, 7.07], [-5.97, -6.11, 7.03], [-5.95, -6.0, 8.92], [-5.97, -4.11, 8.93], [-3.98, 1.98, 8.94], [-3.97, 0.01, 10.98], [-5.97, -6.1, 10.97], [-5.96, -5.99, 12.94], [-5.96, -4.12, 12.94], [-3.98, 1.97, 12.94], [-3.98, 0.01, 14.93], [-5.96, -6.1, 14.93], [-5.96, -5.99, 16.91], [-5.96, -4.12, 16.91], [-3.98, 1.97, 16.91], [-3.98, 0.01, 18.9], [-5.96, -6.1, 18.9], [-5.97, -6.07, 20.83], [-5.97, -4.06, 20.92], [-3.98, 2.0, 20.94], [-3.98, -0.01, 22.79], [-5.96, -6.06, 22.97], [-5.92, -6.11, 24.84], [-5.84, -4.05, 25.06], [-3.98, 1.93, 25.01], [-3.97, -8.06, 7.07], [-9.95, -2.07, 7.03], [-9.92, -1.96, 8.92], [-9.94, -0.07, 8.93], [-3.98, -6.1, 8.94], [-3.97, -8.06, 10.98], [-9.94, -2.07, 10.97], [-9.94, -1.95, 12.94], [-9.94, -0.08, 12.94], [-3.98, -6.1, 12.94], [-3.98, -8.06, 14.93], [-9.94, -2.06, 14.93], [-9.94, -1.95, 16.91], [-9.94, -0.08, 16.91], [-3.98, -6.1, 16.91], [-3.98, -8.06, 18.9], [-9.94, -2.06, 18.9], [-9.94, -2.03, 20.81], [-9.94, -0.03, 20.93], [-3.97, -6.08, 20.94], [-7.95, 4.02, 22.76], [-9.92, -2.02, 23.05], [-9.94, -2.05, 24.89], [-2.11, -4.06, 25.2], [-3.97, -6.14, 25.19], [-3.1, -5.03, 37.98], [-8.55, -3.52, 37.24], [-7.59, 3.56, 37.23], [-6.08, -6.04, 36.22], [-10.55, -2.51, 35.06], [-3.59, -3.5, 35.06], [-1.11, -0.98, 34.02], [-4.59, -5.53, 32.96], [-9.56, -0.48, 32.96], [-10.05, -4.01, 31.88], [-6.78, -4.39, 30.61], [-1.57, 0.53, 30.9], [-3.44, -4.52, 29.93], [-9.26, -2.63, 28.88], [-7.47, 3.47, 28.83], [-7.87, -4.22, 26.55], [-5.79, -6.42, 28.18], [-4.0, -4.1, 26.25], [-5.09, 1.03, 37.98], [-2.59, -1.5, 37.24], [-5.6, -2.5, 37.23], [-8.07, 0.02, 36.22], [-4.58, -0.49, 35.06], [-5.58, 2.56, 35.06], [-7.07, -3.0, 34.02], [-6.58, 0.53, 32.96], [-3.59, 1.54, 32.96], [-4.09, -2.0, 31.88], [-8.56, 1.54, 30.77], [-7.51, -1.37, 30.79], [-5.03, 1.15, 29.74], [-2.52, -1.45, 28.55], [-5.6, -2.2, 28.5], [-7.97, 0.07, 26.72], [-4.03, 0.05, 26.19], [-0.02, -0.04, 26.04]], "largest_force_eV_per_A": 0.079}, "notes_on_the_results": {"warnings": ["The Fermi level has reached r²SCAN's own conduction band, whose carriers hold it back, so the barriers are less sure. The edges are read just behind the relaxed atoms.", "The joined cell has rearranged, moving an atom of Mg in LaMg₂ by 3.6 Å, and another search could end elsewhere.", "In the joined cell, through much of the slab of LaMg₂, some distances between neighbours have changed by about 0.6 Å beyond any strain, so it may no longer have the structure that is named."]}, "run_times": ["structure search with the learned potential PET-MAD and D3 (161 atoms): 382 s on 16 vCPUs (Intel Xeon).", "r²SCAN+rVV10 potentials and edges of a bulk crystal in our DFT code (5 atoms): 7 s on 16 vCPUs (Intel Xeon).", "HSE06 band edges of a bulk crystal in our DFT code (5 atoms): 14 s on 16 vCPUs (Intel Xeon).", "r²SCAN+rVV10 relaxation of a slab in our DFT code, 7 runs (36 to 161 atoms): 39 to 1,994 s each on 16 vCPUs (Intel Xeon).", "r²SCAN+rVV10 single point of a slab in our DFT code, 7 runs (36 to 161 atoms): 35 to 558 s each on 16 vCPUs (Intel Xeon)."]}